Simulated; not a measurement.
{"series": "Thermal ALD on CoSi₂(110) with SiH4 and then H2", "what_changes": "the metal's precursor", "about": "These values are gathered from the members' own records, and the series may have further members that aren't given here. A pair of members is compared in the methods that have both. The methods disagree on it if two put it in opposite orders, each by more than any stated margin, and it's otherwise too close to tell if one is within that margin. Signs are counted likewise. A percentage is null where the mean size is within the margin. Agreement between methods doesn't show that they're right.", "quantities": [{"quantity": "the lowest temperature at which the film grows, limited or not, in K", "methods_and_checks": ["Our own mean-field simulations of thermal ALD on one face of the film, every 25 °C from 50 to 650 °C, with rate constants from plane-wave DFT: rev-vdW-DF2's structures and vibrations, and each functional's single points. The model has only the film's own surface and buries free carbon only where a quantity says so, so it can miss the decomposition that ends a real window. It assumes that by-products never return, so that an uphill cycle can run, that a dose of Si or B limits itself, and that just one layer of a compound film can react in a cycle, and mixes freely. It also assumes that H and a co-reactant's own species don't crowd the precursor's, though in DFT's layers they do. Many windows rest on that, so a note gives rev-vdW-DF2's value with shared crowding where it differs. Each cycle has its own list of steps, whose choice can change a carbon-bearing precursor's growth hundreds of times, and decide whether there is any. A full layer can jam, since a step's products need their whole size in it, which can give a false lack of growth. Growth counts as the film's where it's near its composition, the precursor doesn't go on depositing with its residues, and no one foreign solid stays favoured, with over one atom a nm² of its foreign elements on the face, through all the doses (in unlimited growth, the precursor's) of the last cycle, or of most of the last ones where they swing. One usually is after some dose, so a real film may be impure. Growth doesn't count as self-limited where a longer dose of the precursor, or of a co-reactant with Al or Zn, was found to raise the deposit steeply, to several layers. All four functionals put every checked deposition from a halide, a carbonyl or RuO4 too far uphill, by about half of its enthalpy's mean size, so a lack of growth, or etching, may be false even where they agree. This model missed our pass mark against published processes (70% of each outcome right, and temperatures within 50 K, better than guessing their median and 75% in order). So did an earlier version, whose cases guided its changes. It ran at its own doses, on flat faces, and is fitted to no case, but wasn't built blind to any. Growth counted, self-limited or not, at any temperature that the paper tried, unless one foreign solid stayed favoured. The figures are rev-vdW-DF2's. Its new cases are too few for a pass. Of 6 processes that grew the metal, it grew it in 3, but all of those are just old cases with one more dose. In 6 that grew an oxide or a nitride, it grew no metal, but nothing else either. For 7 precursors, its temperatures of decomposition were a mean 219 K from the published ones (42% of the absolute temperature; +162 K with its sign), or 120 K (23%; +40 K) if their carbon can become graphite, against 85 K for guessing their median. Many of the published ones are only upper bounds, and one is disputed. On the old cases, which are no test of the changes, it grew the metal in 19 of the 24 that did (RPBE in 4, and rev-vdW-DF2 in 2 if every adsorbate crowds every other), and wrongly in 3 of the 11 that didn't. It was off by 78 K (16%; +58 K) in 18 lowest reported temperatures of growth, against 47 K for guessing, and by 267 K (50%; +255 K) in 8 of decomposition, or 126 K (24%; +37 K) with graphite, against 86 K. Temperatures outside 50 to 650 °C count as those ends, and without graphite 9 of the 15 precursors didn't decompose below 650 °C. Most of the processes that grew the metal burn the ligands of Ru, Rh or Ir, and none confirms the model's growth from a chloride, or of a silicide or an aluminide. The model also missed our pass mark on published processes for Co, Cu, Ni, Pt, W and four nitrides, with no silicide or aluminide among them. They were listed beforehand, but the model was then changed after runs on closely related cycles, and a few weren't calculated. In rev-vdW-DF2 it grew the metal in 13 of 15 that did (7 if every adsorbate crowds every other, and 4 in RPBE), though two of those were only a Cu precursor's own decomposition. The count stayed at 13 until more of nitrogen's steps were added, which made it 14, but that came after these results had been seen, so the gain is no test. It grew the metal in just 2 of 12 more that had been set aside as poorer tests. It grew a conducting nitride in 2 of 10 that did, and only from 450 °C. Of 28 that gave an oxide, another nitride or nothing, it wrongly grew the conductor in 11 (4 with that crowding), and nothing in 14. With O₂ or O₃ as the only co-reactant, all 12 processes of Co, Cu, Ni and W really gave oxides, but it gave the metal in 7. It was off by a mean 122 K (23% of the absolute temperature; +89 K with its sign) in 11 lowest reported temperatures of growth, most of all on the nitrides, against 79 K for guessing their median. In 11 temperatures of decomposition, many only bounds and none on Cu or Ni, it was off by 264 K (51%; +264 K), or 135 K (26%; +84 K) with graphite, against 66 K. Those figures count as 650 °C the 2 that didn't grow below that, and the 7 that didn't decompose (1 with graphite)."], "members": [{"member": "Co(CH2CHCH2)(CO)3", "note": "None up to 923 K in RPBE. With shared crowding, 748 K. How much of it would form wasn't calculated. The precursor's carbon has no sink in the model's main runs, so any that stays shuts the face, and limits the growth by assumption. A lack of deposition by the precursor alone, or a window's upper end, is therefore no sign that it's stable. In the other limit, if its carbon can also become graphite with no barrier, which may be too easy, the precursor alone first goes on depositing at 475 °C in rev-vdW-DF2.", "rev-vdW-DF2": 773.0, "r²SCAN+rVV10": 773.0}, {"member": "Co(CO)3(NO)", "note": "None up to 923 K in rev-vdW-DF2, r²SCAN+rVV10, optB88-vdW and RPBE. How much of it would form wasn't calculated. The precursor's carbon has no sink in the model's main runs, so any that stays shuts the face, and limits the growth by assumption. A lack of deposition by the precursor alone, or a window's upper end, is therefore no sign that it's stable. In the other limit, if its carbon can also become graphite with no barrier, which may be too easy, the precursor alone still stops up to 650 °C in rev-vdW-DF2. Other residues, or fragments that don't reach bare C, can still shut the face, so that is no sign of stability either. Near or below the simulated amounts of N* and O*, DFT's layers rebuild the face or react, so their saturation is unsure, and a real face may go on reacting."}, {"member": "Co(EtCp)2", "note": "None up to 923 K in RPBE. With shared crowding, none. The cycles already deposit from 698 K in rev-vdW-DF2 (solid SiC), 698 K in r²SCAN+rVV10 (solid SiC) and 698 K in optB88-vdW (solid SiC), and only the favouring of that solid keeps this from counting. How much of it would form wasn't calculated. Any metal from the precursor by itself grows at this compound face's rates, though it would soon cover the face, so such growth may be false. The precursor's carbon has no sink in the model's main runs, so any that stays shuts the face, and limits the growth by assumption. A lack of deposition by the precursor alone, or a window's upper end, is therefore no sign that it's stable. In the other limit, if its carbon can also become graphite with no barrier, which may be too easy, the precursor alone first goes on depositing at 400 °C in rev-vdW-DF2.", "r²SCAN+rVV10": 773.0}, {"member": "Co(Me-amd)2", "note": "None up to 923 K in RPBE. The cycles already deposit from 398 K in rev-vdW-DF2 (solid Si3N4), 548 K in r²SCAN+rVV10 (solid Si3N4) and 423 K in optB88-vdW (solid Si3N4), and only the favouring of that solid keeps this from counting. How much of it would form wasn't calculated. At 350 °C rev-vdW-DF2 favours solid C after Co(Me-amd)2, by 1.11 eV an atom; and SiC after SiH4, by 1.06 eV an atom. The model keeps such atoms on top, for another dose to remove, so a real film may be less pure, or that solid. The precursor's carbon has no sink in the model's main runs, so any that stays shuts the face, and limits the growth by assumption. A lack of deposition by the precursor alone, or a window's upper end, is therefore no sign that it's stable. In the other limit, if its carbon can also become graphite with no barrier, which may be too easy, the precursor alone first goes on depositing at 350 °C in rev-vdW-DF2. Each functional takes free Co(Me-amd)2 at its own lowest spin, with 1 unpaired electron in rev-vdW-DF2, but 3 in r²SCAN+rVV10. On the face they all began from rev-vdW-DF2's spin, so one that favours another may bind it too weakly, by up to several tenths of an eV.", "rev-vdW-DF2": 573.0, "optB88-vdW": 548.0}, {"member": "Co(acac)2", "note": "None up to 923 K in r²SCAN+rVV10, optB88-vdW and RPBE. With shared crowding, none. The cycles already deposit from 848 K in rev-vdW-DF2 (solid SiO2), 923 K in r²SCAN+rVV10 (solid SiO2) and 873 K in optB88-vdW (solid SiO2), and only the favouring of that solid keeps this from counting. How much of it would form wasn't calculated. The precursor's carbon has no sink in the model's main runs, so any that stays shuts the face, and limits the growth by assumption. A lack of deposition by the precursor alone, or a window's upper end, is therefore no sign that it's stable. In the other limit, if its carbon can also become graphite with no barrier, which may be too easy, the precursor alone still stops up to 650 °C in rev-vdW-DF2. Other residues, or fragments that don't reach bare C, can still shut the face, so that is no sign of stability either. Each functional takes free Co(acac)2 at its own lowest spin, with 1 unpaired electron in rev-vdW-DF2, but 3 in r²SCAN+rVV10. On the face they all began from rev-vdW-DF2's spin, so one that favours another may bind it too weakly, by up to several tenths of an eV. Near or below the simulated amounts of O*, DFT's layers rebuild the face or react, so their saturation is unsure, and a real face may go on reacting.", "rev-vdW-DF2": 923.0}, {"member": "Co(acac)3", "note": "None up to 923 K in r²SCAN+rVV10 and RPBE. With shared crowding, none. The cycles already deposit from 873 K in rev-vdW-DF2 (solid SiO2) and 873 K in optB88-vdW (solid SiO2), and only the favouring of that solid keeps this from counting. How much of it would form wasn't calculated. The precursor's carbon has no sink in the model's main runs, so any that stays shuts the face, and limits the growth by assumption. A lack of deposition by the precursor alone, or a window's upper end, is therefore no sign that it's stable. In the other limit, if its carbon can also become graphite with no barrier, which may be too easy, the precursor alone still stops up to 650 °C in rev-vdW-DF2. Other residues, or fragments that don't reach bare C, can still shut the face, so that is no sign of stability either. Near or below the simulated amounts of O*, DFT's layers rebuild the face or react, so their saturation is unsure, and a real face may go on reacting.", "rev-vdW-DF2": 898.0, "optB88-vdW": 923.0}, {"member": "Co(iPr-amd)2", "note": "None up to 923 K in RPBE. With shared crowding, none. How much of it would form wasn't calculated. At 400 °C rev-vdW-DF2 favours solid C after Co(iPr-amd)2, by 0.86 eV an atom; and Si3N4 after SiH4, by 1.01 eV an atom. The model keeps such atoms on top, for another dose to remove, so a real film may be less pure, or that solid. As the precursor lands, a ligand already lets go of much of its hold on the metal, so its binding includes that, and its first barriers aren't those of the whole molecule. Whether a search finds such a form is partly chance, and can make similar precursors' binding differ by over 2 eV. The precursor's carbon has no sink in the model's main runs, so any that stays shuts the face, and limits the growth by assumption. A lack of deposition by the precursor alone, or a window's upper end, is therefore no sign that it's stable. In the other limit, if its carbon can also become graphite with no barrier, which may be too easy, the precursor alone first goes on depositing at 375 °C in rev-vdW-DF2. Each functional takes free Co(iPr-amd)2 at its own lowest spin, with 1 unpaired electron in rev-vdW-DF2, but 3 in r²SCAN+rVV10 and 3 in RPBE. On the face they all began from rev-vdW-DF2's spin, so one that favours another may bind it too weakly, by up to several tenths of an eV. At 475 °C in r²SCAN+rVV10 the cycles don't settle, but swing, and their mean is given. Such swings need the model's uniform layer, and may not be real.", "r²SCAN+rVV10": 748.0}, {"member": "Co(iPr-dad)2", "note": "None up to 923 K in RPBE. With shared crowding, none. The cycles already deposit from 698 K in rev-vdW-DF2 (solid SiC), 698 K in r²SCAN+rVV10 (solid SiC) and 723 K in optB88-vdW (solid SiC), and only the favouring of that solid keeps this from counting. How much of it would form wasn't calculated. The precursor's carbon has no sink in the model's main runs, so any that stays shuts the face, and limits the growth by assumption. A lack of deposition by the precursor alone, or a window's upper end, is therefore no sign that it's stable. In the other limit, if its carbon can also become graphite with no barrier, which may be too easy, the precursor alone first goes on depositing at 500 °C in rev-vdW-DF2.", "rev-vdW-DF2": 773.0, "r²SCAN+rVV10": 748.0}, {"member": "Co(tmeda)Cl2", "note": "None up to 923 K in RPBE. How much of it would form wasn't calculated. Any metal from the precursor by itself grows at this compound face's rates, though it would soon cover the face, so such growth may be false. The precursor's carbon has no sink in the model's main runs, so any that stays shuts the face, and limits the growth by assumption. A lack of deposition by the precursor alone, or a window's upper end, is therefore no sign that it's stable. In the other limit, if its carbon can also become graphite with no barrier, which may be too easy, the precursor alone first goes on depositing at 400 °C in rev-vdW-DF2. Growth counts as self-limited at 625 to 650 °C in optB88-vdW, though it's unlimited at a lower temperature. Only thresholds tell the two apart, so it may still rise in step with the dose. In rev-vdW-DF2 at 225 to 400 °C a dose converts or removes nearly all of the main solid in the one layer within reach, so with a deeper reach it might go on. Near or below the simulated amounts of SiCl*, DFT's layers rebuild the face or react, so their saturation is unsure, and a real face may go on reacting."}, {"member": "Co2(CO)8", "note": "None up to 923 K in rev-vdW-DF2, r²SCAN+rVV10 and optB88-vdW. With shared crowding, 373 K. How much of it would form wasn't calculated. Any metal from the precursor by itself grows at this compound face's rates, though it would soon cover the face, so such growth may be false. The precursor's carbon has no sink in the model's main runs, so any that stays shuts the face, and limits the growth by assumption. A lack of deposition by the precursor alone, or a window's upper end, is therefore no sign that it's stable. In the other limit, if its carbon can also become graphite with no barrier, which may be too easy, the precursor alone first goes on depositing at 225 °C in rev-vdW-DF2. Only thresholds tell the two apart, so it may still rise in step with the dose.", "RPBE": 398.0}, {"member": "CoCl2", "note": "Perhaps lower in rev-vdW-DF2, r²SCAN+rVV10, optB88-vdW and RPBE. With shared crowding, 473 K. At 125 °C rev-vdW-DF2 favours solid CoCl2 after CoCl2, by 0.15 eV an atom. The model keeps such atoms on top, for another dose to remove, so a real film may be less pure, or that solid. For this halide the functionals may err downhill. rev-vdW-DF2's enthalpy of 1/2 [CoCl2]2(g) → Co(s) + Cl2(g) at 25 °C is 0.99 eV, 40% under ωB97M-V's 1.66 (which uses the metal's measured sublimation), and optB88-vdW's is near it. So their growth, above all by the precursor alone, may be false or begin too cold. Any metal from the precursor by itself grows at this compound face's rates, though it would soon cover the face, so such growth may be false. In rev-vdW-DF2 CoCl2's dose is over 10,000 times its vapour pressure at 50 to 225 °C, so it would probably just condense there. The model doesn't let it, so any growth there may be false. In rev-vdW-DF2 at 50 to 400 °C a dose converts or removes nearly all of the main solid in the one layer within reach, so with a deeper reach it might go on."}, {"member": "CoCp(CO)2", "note": "With shared crowding, 823 K. How much of it would form wasn't calculated. As the precursor lands, a ligand already lets go of much of its hold on the metal, so its binding includes that, and its first barriers aren't those of the whole molecule. Whether a search finds such a form is partly chance, and can make similar precursors' binding differ by over 2 eV. The precursor's carbon has no sink in the model's main runs, so any that stays shuts the face, and limits the growth by assumption. A lack of deposition by the precursor alone, or a window's upper end, is therefore no sign that it's stable. In the other limit, if its carbon can also become graphite with no barrier, which may be too easy, the precursor alone first goes on depositing at 450 °C in rev-vdW-DF2. At 325 °C in rev-vdW-DF2; 300 to 350 °C in optB88-vdW the cycles don't settle, but swing, and their mean is given. Such swings need the model's uniform layer, and may not be real."}, {"member": "CoH(PF3)4", "note": "None up to 923 K in rev-vdW-DF2, r²SCAN+rVV10 and RPBE. Any metal from the precursor by itself grows at this compound face's rates, though it would soon cover the face, so such growth may be false. "}]}, {"quantity": "the lowest temperature at which the precursor by itself goes on depositing its metal, or a carbide, nitride, oxide or phosphide of it, in K", "methods_and_checks": ["Our own mean-field simulations of thermal ALD on one face of the film, every 25 °C from 50 to 650 °C, with rate constants from plane-wave DFT: rev-vdW-DF2's structures and vibrations, and each functional's single points. The model has only the film's own surface and buries free carbon only where a quantity says so, so it can miss the decomposition that ends a real window. It assumes that by-products never return, so that an uphill cycle can run, that a dose of Si or B limits itself, and that just one layer of a compound film can react in a cycle, and mixes freely. It also assumes that H and a co-reactant's own species don't crowd the precursor's, though in DFT's layers they do. Many windows rest on that, so a note gives rev-vdW-DF2's value with shared crowding where it differs. Each cycle has its own list of steps, whose choice can change a carbon-bearing precursor's growth hundreds of times, and decide whether there is any. A full layer can jam, since a step's products need their whole size in it, which can give a false lack of growth. Growth counts as the film's where it's near its composition, the precursor doesn't go on depositing with its residues, and no one foreign solid stays favoured, with over one atom a nm² of its foreign elements on the face, through all the doses (in unlimited growth, the precursor's) of the last cycle, or of most of the last ones where they swing. One usually is after some dose, so a real film may be impure. Growth doesn't count as self-limited where a longer dose of the precursor, or of a co-reactant with Al or Zn, was found to raise the deposit steeply, to several layers. All four functionals put every checked deposition from a halide, a carbonyl or RuO4 too far uphill, by about half of its enthalpy's mean size, so a lack of growth, or etching, may be false even where they agree. This model missed our pass mark against published processes (70% of each outcome right, and temperatures within 50 K, better than guessing their median and 75% in order). So did an earlier version, whose cases guided its changes. It ran at its own doses, on flat faces, and is fitted to no case, but wasn't built blind to any. Growth counted, self-limited or not, at any temperature that the paper tried, unless one foreign solid stayed favoured. The figures are rev-vdW-DF2's. Its new cases are too few for a pass. Of 6 processes that grew the metal, it grew it in 3, but all of those are just old cases with one more dose. In 6 that grew an oxide or a nitride, it grew no metal, but nothing else either. For 7 precursors, its temperatures of decomposition were a mean 219 K from the published ones (42% of the absolute temperature; +162 K with its sign), or 120 K (23%; +40 K) if their carbon can become graphite, against 85 K for guessing their median. Many of the published ones are only upper bounds, and one is disputed. On the old cases, which are no test of the changes, it grew the metal in 19 of the 24 that did (RPBE in 4, and rev-vdW-DF2 in 2 if every adsorbate crowds every other), and wrongly in 3 of the 11 that didn't. It was off by 78 K (16%; +58 K) in 18 lowest reported temperatures of growth, against 47 K for guessing, and by 267 K (50%; +255 K) in 8 of decomposition, or 126 K (24%; +37 K) with graphite, against 86 K. Temperatures outside 50 to 650 °C count as those ends, and without graphite 9 of the 15 precursors didn't decompose below 650 °C. Most of the processes that grew the metal burn the ligands of Ru, Rh or Ir, and none confirms the model's growth from a chloride, or of a silicide or an aluminide. The model also missed our pass mark on published processes for Co, Cu, Ni, Pt, W and four nitrides, with no silicide or aluminide among them. They were listed beforehand, but the model was then changed after runs on closely related cycles, and a few weren't calculated. In rev-vdW-DF2 it grew the metal in 13 of 15 that did (7 if every adsorbate crowds every other, and 4 in RPBE), though two of those were only a Cu precursor's own decomposition. The count stayed at 13 until more of nitrogen's steps were added, which made it 14, but that came after these results had been seen, so the gain is no test. It grew the metal in just 2 of 12 more that had been set aside as poorer tests. It grew a conducting nitride in 2 of 10 that did, and only from 450 °C. Of 28 that gave an oxide, another nitride or nothing, it wrongly grew the conductor in 11 (4 with that crowding), and nothing in 14. With O₂ or O₃ as the only co-reactant, all 12 processes of Co, Cu, Ni and W really gave oxides, but it gave the metal in 7. It was off by a mean 122 K (23% of the absolute temperature; +89 K with its sign) in 11 lowest reported temperatures of growth, most of all on the nitrides, against 79 K for guessing their median. In 11 temperatures of decomposition, many only bounds and none on Cu or Ni, it was off by 264 K (51%; +264 K), or 135 K (26%; +84 K) with graphite, against 66 K. Those figures count as 650 °C the 2 that didn't grow below that, and the 7 that didn't decompose (1 with graphite)."], "members": [{"member": "Co(CH2CHCH2)(CO)3", "note": "No temperature can be given in rev-vdW-DF2, r²SCAN+rVV10, optB88-vdW and RPBE. With shared crowding, 773 K. The precursor's carbon has no sink in the model's main runs, so any that stays shuts the face, and limits the growth by assumption. A lack of deposition by the precursor alone, or a window's upper end, is therefore no sign that it's stable. In the other limit, if its carbon can also become graphite with no barrier, which may be too easy, the precursor alone first goes on depositing at 475 °C in rev-vdW-DF2."}, {"member": "Co(CO)3(NO)", "note": "No temperature can be given in rev-vdW-DF2, r²SCAN+rVV10, optB88-vdW and RPBE. The precursor's carbon has no sink in the model's main runs, so any that stays shuts the face, and limits the growth by assumption. A lack of deposition by the precursor alone, or a window's upper end, is therefore no sign that it's stable. In the other limit, if its carbon can also become graphite with no barrier, which may be too easy, the precursor alone still stops up to 650 °C in rev-vdW-DF2. Other residues, or fragments that don't reach bare C, can still shut the face, so that is no sign of stability either. Near or below the simulated amounts of N* and O*, DFT's layers rebuild the face or react, so their saturation is unsure, and a real face may go on reacting."}, {"member": "Co(EtCp)2", "note": "No temperature can be given in rev-vdW-DF2, r²SCAN+rVV10 and RPBE. Any metal from the precursor by itself grows at this compound face's rates, though it would soon cover the face, so such growth may be false. The precursor's carbon has no sink in the model's main runs, so any that stays shuts the face, and limits the growth by assumption. A lack of deposition by the precursor alone, or a window's upper end, is therefore no sign that it's stable. In the other limit, if its carbon can also become graphite with no barrier, which may be too easy, the precursor alone first goes on depositing at 400 °C in rev-vdW-DF2."}, {"member": "Co(Me-amd)2", "note": "No temperature can be given in rev-vdW-DF2, r²SCAN+rVV10, optB88-vdW and RPBE. The precursor's carbon has no sink in the model's main runs, so any that stays shuts the face, and limits the growth by assumption. A lack of deposition by the precursor alone, or a window's upper end, is therefore no sign that it's stable. In the other limit, if its carbon can also become graphite with no barrier, which may be too easy, the precursor alone first goes on depositing at 350 °C in rev-vdW-DF2. Each functional takes free Co(Me-amd)2 at its own lowest spin, with 1 unpaired electron in rev-vdW-DF2, but 3 in r²SCAN+rVV10. On the face they all began from rev-vdW-DF2's spin, so one that favours another may bind it too weakly, by up to several tenths of an eV."}, {"member": "Co(acac)2", "note": "No temperature can be given in rev-vdW-DF2, r²SCAN+rVV10, optB88-vdW and RPBE. The precursor's carbon has no sink in the model's main runs, so any that stays shuts the face, and limits the growth by assumption. A lack of deposition by the precursor alone, or a window's upper end, is therefore no sign that it's stable. In the other limit, if its carbon can also become graphite with no barrier, which may be too easy, the precursor alone still stops up to 650 °C in rev-vdW-DF2. Other residues, or fragments that don't reach bare C, can still shut the face, so that is no sign of stability either. Each functional takes free Co(acac)2 at its own lowest spin, with 1 unpaired electron in rev-vdW-DF2, but 3 in r²SCAN+rVV10. On the face they all began from rev-vdW-DF2's spin, so one that favours another may bind it too weakly, by up to several tenths of an eV. Near or below the simulated amounts of O*, DFT's layers rebuild the face or react, so their saturation is unsure, and a real face may go on reacting."}, {"member": "Co(acac)3", "note": "No temperature can be given in rev-vdW-DF2, r²SCAN+rVV10, optB88-vdW and RPBE. The precursor's carbon has no sink in the model's main runs, so any that stays shuts the face, and limits the growth by assumption. A lack of deposition by the precursor alone, or a window's upper end, is therefore no sign that it's stable. In the other limit, if its carbon can also become graphite with no barrier, which may be too easy, the precursor alone still stops up to 650 °C in rev-vdW-DF2. Other residues, or fragments that don't reach bare C, can still shut the face, so that is no sign of stability either. Near or below the simulated amounts of O*, DFT's layers rebuild the face or react, so their saturation is unsure, and a real face may go on reacting."}, {"member": "Co(iPr-amd)2", "note": "No temperature can be given in rev-vdW-DF2, r²SCAN+rVV10, optB88-vdW and RPBE. As the precursor lands, a ligand already lets go of much of its hold on the metal, so its binding includes that, and its first barriers aren't those of the whole molecule. Whether a search finds such a form is partly chance, and can make similar precursors' binding differ by over 2 eV. The precursor's carbon has no sink in the model's main runs, so any that stays shuts the face, and limits the growth by assumption. A lack of deposition by the precursor alone, or a window's upper end, is therefore no sign that it's stable. In the other limit, if its carbon can also become graphite with no barrier, which may be too easy, the precursor alone first goes on depositing at 375 °C in rev-vdW-DF2. Each functional takes free Co(iPr-amd)2 at its own lowest spin, with 1 unpaired electron in rev-vdW-DF2, but 3 in r²SCAN+rVV10 and 3 in RPBE. On the face they all began from rev-vdW-DF2's spin, so one that favours another may bind it too weakly, by up to several tenths of an eV."}, {"member": "Co(iPr-dad)2", "note": "No temperature can be given in rev-vdW-DF2, r²SCAN+rVV10, optB88-vdW and RPBE. The precursor's carbon has no sink in the model's main runs, so any that stays shuts the face, and limits the growth by assumption. A lack of deposition by the precursor alone, or a window's upper end, is therefore no sign that it's stable. In the other limit, if its carbon can also become graphite with no barrier, which may be too easy, the precursor alone first goes on depositing at 500 °C in rev-vdW-DF2."}, {"member": "Co(tmeda)Cl2", "note": "No temperature can be given in r²SCAN+rVV10 and RPBE. Any metal from the precursor by itself grows at this compound face's rates, though it would soon cover the face, so such growth may be false. The precursor's carbon has no sink in the model's main runs, so any that stays shuts the face, and limits the growth by assumption. A lack of deposition by the precursor alone, or a window's upper end, is therefore no sign that it's stable. In the other limit, if its carbon can also become graphite with no barrier, which may be too easy, the precursor alone first goes on depositing at 400 °C in rev-vdW-DF2."}, {"member": "Co2(CO)8", "note": "With shared crowding, 473 K. Any metal from the precursor by itself grows at this compound face's rates, though it would soon cover the face, so such growth may be false. The precursor's carbon has no sink in the model's main runs, so any that stays shuts the face, and limits the growth by assumption. A lack of deposition by the precursor alone, or a window's upper end, is therefore no sign that it's stable. In the other limit, if its carbon can also become graphite with no barrier, which may be too easy, the precursor alone first goes on depositing at 225 °C in rev-vdW-DF2.", "r²SCAN+rVV10": 448.0, "optB88-vdW": 448.0}, {"member": "CoCl2", "note": "None up to 923 K in r²SCAN+rVV10 and RPBE. For this halide the functionals may err downhill. rev-vdW-DF2's enthalpy of 1/2 [CoCl2]2(g) → Co(s) + Cl2(g) at 25 °C is 0.99 eV, 40% under ωB97M-V's 1.66 (which uses the metal's measured sublimation), and optB88-vdW's is near it. So their growth, above all by the precursor alone, may be false or begin too cold. Any metal from the precursor by itself grows at this compound face's rates, though it would soon cover the face, so such growth may be false. In rev-vdW-DF2 CoCl2's dose is over 10,000 times its vapour pressure at 50 to 225 °C, so it would probably just condense there. The model doesn't let it, so any growth there may be false.", "optB88-vdW": 598.0}, {"member": "CoCp(CO)2", "note": "No temperature can be given in rev-vdW-DF2, r²SCAN+rVV10, optB88-vdW and RPBE. As the precursor lands, a ligand already lets go of much of its hold on the metal, so its binding includes that, and its first barriers aren't those of the whole molecule. Whether a search finds such a form is partly chance, and can make similar precursors' binding differ by over 2 eV. The precursor's carbon has no sink in the model's main runs, so any that stays shuts the face, and limits the growth by assumption. A lack of deposition by the precursor alone, or a window's upper end, is therefore no sign that it's stable. In the other limit, if its carbon can also become graphite with no barrier, which may be too easy, the precursor alone first goes on depositing at 450 °C in rev-vdW-DF2."}, {"member": "CoH(PF3)4", "note": "None up to 923 K in rev-vdW-DF2, r²SCAN+rVV10 and RPBE. Any metal from the precursor by itself grows at this compound face's rates, though it would soon cover the face, so such growth may be false. ", "optB88-vdW": 923.0}]}, {"quantity": "the lowest temperature at which one dose of the precursor by itself leaves a C atom a nm² in broken ligands, in K", "methods_and_checks": ["Our own mean-field simulations of thermal ALD on one face of the film, every 25 °C from 50 to 650 °C, with rate constants from plane-wave DFT: rev-vdW-DF2's structures and vibrations, and each functional's single points. The model has only the film's own surface and buries free carbon only where a quantity says so, so it can miss the decomposition that ends a real window. It assumes that by-products never return, so that an uphill cycle can run, that a dose of Si or B limits itself, and that just one layer of a compound film can react in a cycle, and mixes freely. It also assumes that H and a co-reactant's own species don't crowd the precursor's, though in DFT's layers they do. Many windows rest on that, so a note gives rev-vdW-DF2's value with shared crowding where it differs. Each cycle has its own list of steps, whose choice can change a carbon-bearing precursor's growth hundreds of times, and decide whether there is any. A full layer can jam, since a step's products need their whole size in it, which can give a false lack of growth. Growth counts as the film's where it's near its composition, the precursor doesn't go on depositing with its residues, and no one foreign solid stays favoured, with over one atom a nm² of its foreign elements on the face, through all the doses (in unlimited growth, the precursor's) of the last cycle, or of most of the last ones where they swing. One usually is after some dose, so a real film may be impure. Growth doesn't count as self-limited where a longer dose of the precursor, or of a co-reactant with Al or Zn, was found to raise the deposit steeply, to several layers. All four functionals put every checked deposition from a halide, a carbonyl or RuO4 too far uphill, by about half of its enthalpy's mean size, so a lack of growth, or etching, may be false even where they agree. This model missed our pass mark against published processes (70% of each outcome right, and temperatures within 50 K, better than guessing their median and 75% in order). So did an earlier version, whose cases guided its changes. It ran at its own doses, on flat faces, and is fitted to no case, but wasn't built blind to any. Growth counted, self-limited or not, at any temperature that the paper tried, unless one foreign solid stayed favoured. The figures are rev-vdW-DF2's. Its new cases are too few for a pass. Of 6 processes that grew the metal, it grew it in 3, but all of those are just old cases with one more dose. In 6 that grew an oxide or a nitride, it grew no metal, but nothing else either. For 7 precursors, its temperatures of decomposition were a mean 219 K from the published ones (42% of the absolute temperature; +162 K with its sign), or 120 K (23%; +40 K) if their carbon can become graphite, against 85 K for guessing their median. Many of the published ones are only upper bounds, and one is disputed. On the old cases, which are no test of the changes, it grew the metal in 19 of the 24 that did (RPBE in 4, and rev-vdW-DF2 in 2 if every adsorbate crowds every other), and wrongly in 3 of the 11 that didn't. It was off by 78 K (16%; +58 K) in 18 lowest reported temperatures of growth, against 47 K for guessing, and by 267 K (50%; +255 K) in 8 of decomposition, or 126 K (24%; +37 K) with graphite, against 86 K. Temperatures outside 50 to 650 °C count as those ends, and without graphite 9 of the 15 precursors didn't decompose below 650 °C. Most of the processes that grew the metal burn the ligands of Ru, Rh or Ir, and none confirms the model's growth from a chloride, or of a silicide or an aluminide. The model also missed our pass mark on published processes for Co, Cu, Ni, Pt, W and four nitrides, with no silicide or aluminide among them. They were listed beforehand, but the model was then changed after runs on closely related cycles, and a few weren't calculated. In rev-vdW-DF2 it grew the metal in 13 of 15 that did (7 if every adsorbate crowds every other, and 4 in RPBE), though two of those were only a Cu precursor's own decomposition. The count stayed at 13 until more of nitrogen's steps were added, which made it 14, but that came after these results had been seen, so the gain is no test. It grew the metal in just 2 of 12 more that had been set aside as poorer tests. It grew a conducting nitride in 2 of 10 that did, and only from 450 °C. Of 28 that gave an oxide, another nitride or nothing, it wrongly grew the conductor in 11 (4 with that crowding), and nothing in 14. With O₂ or O₃ as the only co-reactant, all 12 processes of Co, Cu, Ni and W really gave oxides, but it gave the metal in 7. It was off by a mean 122 K (23% of the absolute temperature; +89 K with its sign) in 11 lowest reported temperatures of growth, most of all on the nitrides, against 79 K for guessing their median. In 11 temperatures of decomposition, many only bounds and none on Cu or Ni, it was off by 264 K (51%; +264 K), or 135 K (26%; +84 K) with graphite, against 66 K. Those figures count as 650 °C the 2 that didn't grow below that, and the 7 that didn't decompose (1 with graphite)."], "members": [{"member": "Co(CH2CHCH2)(CO)3", "note": "None up to 923 K in RPBE. Perhaps lower in rev-vdW-DF2, r²SCAN+rVV10 and optB88-vdW. The precursor's carbon has no sink in the model's main runs, so any that stays shuts the face, and limits the growth by assumption. A lack of deposition by the precursor alone, or a window's upper end, is therefore no sign that it's stable. In the other limit, if its carbon can also become graphite with no barrier, which may be too easy, the precursor alone first goes on depositing at 475 °C in rev-vdW-DF2."}, {"member": "Co(CO)3(NO)", "note": "None up to 923 K in rev-vdW-DF2, r²SCAN+rVV10, optB88-vdW and RPBE. The precursor's carbon has no sink in the model's main runs, so any that stays shuts the face, and limits the growth by assumption. A lack of deposition by the precursor alone, or a window's upper end, is therefore no sign that it's stable. In the other limit, if its carbon can also become graphite with no barrier, which may be too easy, the precursor alone still stops up to 650 °C in rev-vdW-DF2. Other residues, or fragments that don't reach bare C, can still shut the face, so that is no sign of stability either. Near or below the simulated amounts of N* and O*, DFT's layers rebuild the face or react, so their saturation is unsure, and a real face may go on reacting."}, {"member": "Co(EtCp)2", "note": "None up to 923 K in RPBE. Perhaps lower in rev-vdW-DF2, r²SCAN+rVV10 and optB88-vdW. Any metal from the precursor by itself grows at this compound face's rates, though it would soon cover the face, so such growth may be false. The precursor's carbon has no sink in the model's main runs, so any that stays shuts the face, and limits the growth by assumption. A lack of deposition by the precursor alone, or a window's upper end, is therefore no sign that it's stable. In the other limit, if its carbon can also become graphite with no barrier, which may be too easy, the precursor alone first goes on depositing at 400 °C in rev-vdW-DF2."}, {"member": "Co(Me-amd)2", "note": "None up to 923 K in RPBE. Perhaps lower in rev-vdW-DF2, r²SCAN+rVV10 and optB88-vdW. The precursor's carbon has no sink in the model's main runs, so any that stays shuts the face, and limits the growth by assumption. A lack of deposition by the precursor alone, or a window's upper end, is therefore no sign that it's stable. In the other limit, if its carbon can also become graphite with no barrier, which may be too easy, the precursor alone first goes on depositing at 350 °C in rev-vdW-DF2. Each functional takes free Co(Me-amd)2 at its own lowest spin, with 1 unpaired electron in rev-vdW-DF2, but 3 in r²SCAN+rVV10. On the face they all began from rev-vdW-DF2's spin, so one that favours another may bind it too weakly, by up to several tenths of an eV."}, {"member": "Co(acac)2", "note": "None up to 923 K in RPBE. Perhaps lower in rev-vdW-DF2, r²SCAN+rVV10 and optB88-vdW. The precursor's carbon has no sink in the model's main runs, so any that stays shuts the face, and limits the growth by assumption. A lack of deposition by the precursor alone, or a window's upper end, is therefore no sign that it's stable. In the other limit, if its carbon can also become graphite with no barrier, which may be too easy, the precursor alone still stops up to 650 °C in rev-vdW-DF2. Other residues, or fragments that don't reach bare C, can still shut the face, so that is no sign of stability either. Each functional takes free Co(acac)2 at its own lowest spin, with 1 unpaired electron in rev-vdW-DF2, but 3 in r²SCAN+rVV10. On the face they all began from rev-vdW-DF2's spin, so one that favours another may bind it too weakly, by up to several tenths of an eV. Near or below the simulated amounts of O*, DFT's layers rebuild the face or react, so their saturation is unsure, and a real face may go on reacting."}, {"member": "Co(acac)3", "note": "None up to 923 K in RPBE. Perhaps lower in rev-vdW-DF2, r²SCAN+rVV10 and optB88-vdW. The precursor's carbon has no sink in the model's main runs, so any that stays shuts the face, and limits the growth by assumption. A lack of deposition by the precursor alone, or a window's upper end, is therefore no sign that it's stable. In the other limit, if its carbon can also become graphite with no barrier, which may be too easy, the precursor alone still stops up to 650 °C in rev-vdW-DF2. Other residues, or fragments that don't reach bare C, can still shut the face, so that is no sign of stability either. Near or below the simulated amounts of O*, DFT's layers rebuild the face or react, so their saturation is unsure, and a real face may go on reacting."}, {"member": "Co(iPr-amd)2", "note": "None up to 923 K in RPBE. Perhaps lower in rev-vdW-DF2, r²SCAN+rVV10 and optB88-vdW. As the precursor lands, a ligand already lets go of much of its hold on the metal, so its binding includes that, and its first barriers aren't those of the whole molecule. Whether a search finds such a form is partly chance, and can make similar precursors' binding differ by over 2 eV. The precursor's carbon has no sink in the model's main runs, so any that stays shuts the face, and limits the growth by assumption. A lack of deposition by the precursor alone, or a window's upper end, is therefore no sign that it's stable. In the other limit, if its carbon can also become graphite with no barrier, which may be too easy, the precursor alone first goes on depositing at 375 °C in rev-vdW-DF2. Each functional takes free Co(iPr-amd)2 at its own lowest spin, with 1 unpaired electron in rev-vdW-DF2, but 3 in r²SCAN+rVV10 and 3 in RPBE. On the face they all began from rev-vdW-DF2's spin, so one that favours another may bind it too weakly, by up to several tenths of an eV."}, {"member": "Co(iPr-dad)2", "note": "None up to 923 K in RPBE. Perhaps lower in rev-vdW-DF2, r²SCAN+rVV10 and optB88-vdW. The precursor's carbon has no sink in the model's main runs, so any that stays shuts the face, and limits the growth by assumption. A lack of deposition by the precursor alone, or a window's upper end, is therefore no sign that it's stable. In the other limit, if its carbon can also become graphite with no barrier, which may be too easy, the precursor alone first goes on depositing at 500 °C in rev-vdW-DF2."}, {"member": "Co(tmeda)Cl2", "note": "None up to 923 K in RPBE. Perhaps lower in rev-vdW-DF2 and r²SCAN+rVV10. Any metal from the precursor by itself grows at this compound face's rates, though it would soon cover the face, so such growth may be false. The precursor's carbon has no sink in the model's main runs, so any that stays shuts the face, and limits the growth by assumption. A lack of deposition by the precursor alone, or a window's upper end, is therefore no sign that it's stable. In the other limit, if its carbon can also become graphite with no barrier, which may be too easy, the precursor alone first goes on depositing at 400 °C in rev-vdW-DF2."}, {"member": "Co2(CO)8", "note": "None up to 923 K in rev-vdW-DF2, r²SCAN+rVV10, optB88-vdW and RPBE. Any metal from the precursor by itself grows at this compound face's rates, though it would soon cover the face, so such growth may be false. The precursor's carbon has no sink in the model's main runs, so any that stays shuts the face, and limits the growth by assumption. A lack of deposition by the precursor alone, or a window's upper end, is therefore no sign that it's stable. In the other limit, if its carbon can also become graphite with no barrier, which may be too easy, the precursor alone first goes on depositing at 225 °C in rev-vdW-DF2."}, {"member": "CoCp(CO)2", "note": "Perhaps lower in rev-vdW-DF2, r²SCAN+rVV10, optB88-vdW and RPBE. As the precursor lands, a ligand already lets go of much of its hold on the metal, so its binding includes that, and its first barriers aren't those of the whole molecule. Whether a search finds such a form is partly chance, and can make similar precursors' binding differ by over 2 eV. The precursor's carbon has no sink in the model's main runs, so any that stays shuts the face, and limits the growth by assumption. A lack of deposition by the precursor alone, or a window's upper end, is therefore no sign that it's stable. In the other limit, if its carbon can also become graphite with no barrier, which may be too easy, the precursor alone first goes on depositing at 450 °C in rev-vdW-DF2."}]}, {"quantity": "the lowest temperature at which the precursor by itself goes on depositing if its carbon can also become graphite with no barrier, in K", "methods_and_checks": ["Our own mean-field simulations of thermal ALD on one face of the film, every 25 °C from 50 to 650 °C, with rate constants from plane-wave DFT: rev-vdW-DF2's structures and vibrations, and each functional's single points. The model has only the film's own surface and buries free carbon only where a quantity says so, so it can miss the decomposition that ends a real window. It assumes that by-products never return, so that an uphill cycle can run, that a dose of Si or B limits itself, and that just one layer of a compound film can react in a cycle, and mixes freely. It also assumes that H and a co-reactant's own species don't crowd the precursor's, though in DFT's layers they do. Many windows rest on that, so a note gives rev-vdW-DF2's value with shared crowding where it differs. Each cycle has its own list of steps, whose choice can change a carbon-bearing precursor's growth hundreds of times, and decide whether there is any. A full layer can jam, since a step's products need their whole size in it, which can give a false lack of growth. Growth counts as the film's where it's near its composition, the precursor doesn't go on depositing with its residues, and no one foreign solid stays favoured, with over one atom a nm² of its foreign elements on the face, through all the doses (in unlimited growth, the precursor's) of the last cycle, or of most of the last ones where they swing. One usually is after some dose, so a real film may be impure. Growth doesn't count as self-limited where a longer dose of the precursor, or of a co-reactant with Al or Zn, was found to raise the deposit steeply, to several layers. All four functionals put every checked deposition from a halide, a carbonyl or RuO4 too far uphill, by about half of its enthalpy's mean size, so a lack of growth, or etching, may be false even where they agree. This model missed our pass mark against published processes (70% of each outcome right, and temperatures within 50 K, better than guessing their median and 75% in order). So did an earlier version, whose cases guided its changes. It ran at its own doses, on flat faces, and is fitted to no case, but wasn't built blind to any. Growth counted, self-limited or not, at any temperature that the paper tried, unless one foreign solid stayed favoured. The figures are rev-vdW-DF2's. Its new cases are too few for a pass. Of 6 processes that grew the metal, it grew it in 3, but all of those are just old cases with one more dose. In 6 that grew an oxide or a nitride, it grew no metal, but nothing else either. For 7 precursors, its temperatures of decomposition were a mean 219 K from the published ones (42% of the absolute temperature; +162 K with its sign), or 120 K (23%; +40 K) if their carbon can become graphite, against 85 K for guessing their median. Many of the published ones are only upper bounds, and one is disputed. On the old cases, which are no test of the changes, it grew the metal in 19 of the 24 that did (RPBE in 4, and rev-vdW-DF2 in 2 if every adsorbate crowds every other), and wrongly in 3 of the 11 that didn't. It was off by 78 K (16%; +58 K) in 18 lowest reported temperatures of growth, against 47 K for guessing, and by 267 K (50%; +255 K) in 8 of decomposition, or 126 K (24%; +37 K) with graphite, against 86 K. Temperatures outside 50 to 650 °C count as those ends, and without graphite 9 of the 15 precursors didn't decompose below 650 °C. Most of the processes that grew the metal burn the ligands of Ru, Rh or Ir, and none confirms the model's growth from a chloride, or of a silicide or an aluminide. The model also missed our pass mark on published processes for Co, Cu, Ni, Pt, W and four nitrides, with no silicide or aluminide among them. They were listed beforehand, but the model was then changed after runs on closely related cycles, and a few weren't calculated. In rev-vdW-DF2 it grew the metal in 13 of 15 that did (7 if every adsorbate crowds every other, and 4 in RPBE), though two of those were only a Cu precursor's own decomposition. The count stayed at 13 until more of nitrogen's steps were added, which made it 14, but that came after these results had been seen, so the gain is no test. It grew the metal in just 2 of 12 more that had been set aside as poorer tests. It grew a conducting nitride in 2 of 10 that did, and only from 450 °C. Of 28 that gave an oxide, another nitride or nothing, it wrongly grew the conductor in 11 (4 with that crowding), and nothing in 14. With O₂ or O₃ as the only co-reactant, all 12 processes of Co, Cu, Ni and W really gave oxides, but it gave the metal in 7. It was off by a mean 122 K (23% of the absolute temperature; +89 K with its sign) in 11 lowest reported temperatures of growth, most of all on the nitrides, against 79 K for guessing their median. In 11 temperatures of decomposition, many only bounds and none on Cu or Ni, it was off by 264 K (51%; +264 K), or 135 K (26%; +84 K) with graphite, against 66 K. Those figures count as 650 °C the 2 that didn't grow below that, and the 7 that didn't decompose (1 with graphite)."], "members": [{"member": "Co(CH2CHCH2)(CO)3", "note": "No temperature can be given in RPBE. With shared crowding, none. The precursor's carbon has no sink in the model's main runs, so any that stays shuts the face, and limits the growth by assumption. A lack of deposition by the precursor alone, or a window's upper end, is therefore no sign that it's stable. In the other limit, if its carbon can also become graphite with no barrier, which may be too easy, the precursor alone first goes on depositing at 475 °C in rev-vdW-DF2.", "rev-vdW-DF2": 748.0, "optB88-vdW": 723.0}, {"member": "Co(CO)3(NO)", "note": "No temperature can be given in rev-vdW-DF2, r²SCAN+rVV10, optB88-vdW and RPBE. The precursor's carbon has no sink in the model's main runs, so any that stays shuts the face, and limits the growth by assumption. A lack of deposition by the precursor alone, or a window's upper end, is therefore no sign that it's stable. In the other limit, if its carbon can also become graphite with no barrier, which may be too easy, the precursor alone still stops up to 650 °C in rev-vdW-DF2. Other residues, or fragments that don't reach bare C, can still shut the face, so that is no sign of stability either. Near or below the simulated amounts of N* and O*, DFT's layers rebuild the face or react, so their saturation is unsure, and a real face may go on reacting."}, {"member": "Co(EtCp)2", "note": "No temperature can be given in RPBE. With shared crowding, none. Any metal from the precursor by itself grows at this compound face's rates, though it would soon cover the face, so such growth may be false. The precursor's carbon has no sink in the model's main runs, so any that stays shuts the face, and limits the growth by assumption. A lack of deposition by the precursor alone, or a window's upper end, is therefore no sign that it's stable. In the other limit, if its carbon can also become graphite with no barrier, which may be too easy, the precursor alone first goes on depositing at 400 °C in rev-vdW-DF2.", "optB88-vdW": 698.0}, {"member": "Co(Me-amd)2", "note": "No temperature can be given in RPBE. With shared crowding, none. The precursor's carbon has no sink in the model's main runs, so any that stays shuts the face, and limits the growth by assumption. A lack of deposition by the precursor alone, or a window's upper end, is therefore no sign that it's stable. In the other limit, if its carbon can also become graphite with no barrier, which may be too easy, the precursor alone first goes on depositing at 350 °C in rev-vdW-DF2. Each functional takes free Co(Me-amd)2 at its own lowest spin, with 1 unpaired electron in rev-vdW-DF2, but 3 in r²SCAN+rVV10. On the face they all began from rev-vdW-DF2's spin, so one that favours another may bind it too weakly, by up to several tenths of an eV.", "rev-vdW-DF2": 623.0, "r²SCAN+rVV10": 698.0, "optB88-vdW": 598.0}, {"member": "Co(acac)2", "note": "No temperature can be given in rev-vdW-DF2, r²SCAN+rVV10, optB88-vdW and RPBE. The precursor's carbon has no sink in the model's main runs, so any that stays shuts the face, and limits the growth by assumption. A lack of deposition by the precursor alone, or a window's upper end, is therefore no sign that it's stable. In the other limit, if its carbon can also become graphite with no barrier, which may be too easy, the precursor alone still stops up to 650 °C in rev-vdW-DF2. Other residues, or fragments that don't reach bare C, can still shut the face, so that is no sign of stability either. Each functional takes free Co(acac)2 at its own lowest spin, with 1 unpaired electron in rev-vdW-DF2, but 3 in r²SCAN+rVV10. On the face they all began from rev-vdW-DF2's spin, so one that favours another may bind it too weakly, by up to several tenths of an eV. Near or below the simulated amounts of O*, DFT's layers rebuild the face or react, so their saturation is unsure, and a real face may go on reacting."}, {"member": "Co(acac)3", "note": "No temperature can be given in rev-vdW-DF2, r²SCAN+rVV10, optB88-vdW and RPBE. The precursor's carbon has no sink in the model's main runs, so any that stays shuts the face, and limits the growth by assumption. A lack of deposition by the precursor alone, or a window's upper end, is therefore no sign that it's stable. In the other limit, if its carbon can also become graphite with no barrier, which may be too easy, the precursor alone still stops up to 650 °C in rev-vdW-DF2. Other residues, or fragments that don't reach bare C, can still shut the face, so that is no sign of stability either. Near or below the simulated amounts of O*, DFT's layers rebuild the face or react, so their saturation is unsure, and a real face may go on reacting."}, {"member": "Co(iPr-amd)2", "note": "No temperature can be given in RPBE. With shared crowding, none. As the precursor lands, a ligand already lets go of much of its hold on the metal, so its binding includes that, and its first barriers aren't those of the whole molecule. Whether a search finds such a form is partly chance, and can make similar precursors' binding differ by over 2 eV. The precursor's carbon has no sink in the model's main runs, so any that stays shuts the face, and limits the growth by assumption. A lack of deposition by the precursor alone, or a window's upper end, is therefore no sign that it's stable. In the other limit, if its carbon can also become graphite with no barrier, which may be too easy, the precursor alone first goes on depositing at 375 °C in rev-vdW-DF2. Each functional takes free Co(iPr-amd)2 at its own lowest spin, with 1 unpaired electron in rev-vdW-DF2, but 3 in r²SCAN+rVV10 and 3 in RPBE. On the face they all began from rev-vdW-DF2's spin, so one that favours another may bind it too weakly, by up to several tenths of an eV.", "r²SCAN+rVV10": 698.0, "optB88-vdW": 623.0}, {"member": "Co(iPr-dad)2", "note": "No temperature can be given in RPBE. With shared crowding, none. The precursor's carbon has no sink in the model's main runs, so any that stays shuts the face, and limits the growth by assumption. A lack of deposition by the precursor alone, or a window's upper end, is therefore no sign that it's stable. In the other limit, if its carbon can also become graphite with no barrier, which may be too easy, the precursor alone first goes on depositing at 500 °C in rev-vdW-DF2.", "rev-vdW-DF2": 773.0, "r²SCAN+rVV10": 848.0, "optB88-vdW": 773.0}, {"member": "Co(tmeda)Cl2", "note": "No temperature can be given in RPBE. With shared crowding, none. Any metal from the precursor by itself grows at this compound face's rates, though it would soon cover the face, so such growth may be false. The precursor's carbon has no sink in the model's main runs, so any that stays shuts the face, and limits the growth by assumption. A lack of deposition by the precursor alone, or a window's upper end, is therefore no sign that it's stable. In the other limit, if its carbon can also become graphite with no barrier, which may be too easy, the precursor alone first goes on depositing at 400 °C in rev-vdW-DF2.", "r²SCAN+rVV10": 773.0}, {"member": "Co2(CO)8", "note": "With shared crowding, 473 K. Any metal from the precursor by itself grows at this compound face's rates, though it would soon cover the face, so such growth may be false. The precursor's carbon has no sink in the model's main runs, so any that stays shuts the face, and limits the growth by assumption. A lack of deposition by the precursor alone, or a window's upper end, is therefore no sign that it's stable. In the other limit, if its carbon can also become graphite with no barrier, which may be too easy, the precursor alone first goes on depositing at 225 °C in rev-vdW-DF2.", "r²SCAN+rVV10": 448.0, "optB88-vdW": 448.0}, {"member": "CoCp(CO)2", "note": "With shared crowding, 748 K. As the precursor lands, a ligand already lets go of much of its hold on the metal, so its binding includes that, and its first barriers aren't those of the whole molecule. Whether a search finds such a form is partly chance, and can make similar precursors' binding differ by over 2 eV. The precursor's carbon has no sink in the model's main runs, so any that stays shuts the face, and limits the growth by assumption. A lack of deposition by the precursor alone, or a window's upper end, is therefore no sign that it's stable. In the other limit, if its carbon can also become graphite with no barrier, which may be too easy, the precursor alone first goes on depositing at 450 °C in rev-vdW-DF2.", "rev-vdW-DF2": 723.0, "r²SCAN+rVV10": 748.0, "optB88-vdW": 748.0, "RPBE": 898.0}]}, {"quantity": "the width of the film's window of self-limited growth up to 400 °C, in K (25 for each temperature in it)", "methods_and_checks": ["Our own mean-field simulations of thermal ALD on one face of the film, every 25 °C from 50 to 650 °C, with rate constants from plane-wave DFT: rev-vdW-DF2's structures and vibrations, and each functional's single points. The model has only the film's own surface and buries free carbon only where a quantity says so, so it can miss the decomposition that ends a real window. It assumes that by-products never return, so that an uphill cycle can run, that a dose of Si or B limits itself, and that just one layer of a compound film can react in a cycle, and mixes freely. It also assumes that H and a co-reactant's own species don't crowd the precursor's, though in DFT's layers they do. Many windows rest on that, so a note gives rev-vdW-DF2's value with shared crowding where it differs. Each cycle has its own list of steps, whose choice can change a carbon-bearing precursor's growth hundreds of times, and decide whether there is any. A full layer can jam, since a step's products need their whole size in it, which can give a false lack of growth. Growth counts as the film's where it's near its composition, the precursor doesn't go on depositing with its residues, and no one foreign solid stays favoured, with over one atom a nm² of its foreign elements on the face, through all the doses (in unlimited growth, the precursor's) of the last cycle, or of most of the last ones where they swing. One usually is after some dose, so a real film may be impure. Growth doesn't count as self-limited where a longer dose of the precursor, or of a co-reactant with Al or Zn, was found to raise the deposit steeply, to several layers. All four functionals put every checked deposition from a halide, a carbonyl or RuO4 too far uphill, by about half of its enthalpy's mean size, so a lack of growth, or etching, may be false even where they agree. This model missed our pass mark against published processes (70% of each outcome right, and temperatures within 50 K, better than guessing their median and 75% in order). So did an earlier version, whose cases guided its changes. It ran at its own doses, on flat faces, and is fitted to no case, but wasn't built blind to any. Growth counted, self-limited or not, at any temperature that the paper tried, unless one foreign solid stayed favoured. The figures are rev-vdW-DF2's. Its new cases are too few for a pass. Of 6 processes that grew the metal, it grew it in 3, but all of those are just old cases with one more dose. In 6 that grew an oxide or a nitride, it grew no metal, but nothing else either. For 7 precursors, its temperatures of decomposition were a mean 219 K from the published ones (42% of the absolute temperature; +162 K with its sign), or 120 K (23%; +40 K) if their carbon can become graphite, against 85 K for guessing their median. Many of the published ones are only upper bounds, and one is disputed. On the old cases, which are no test of the changes, it grew the metal in 19 of the 24 that did (RPBE in 4, and rev-vdW-DF2 in 2 if every adsorbate crowds every other), and wrongly in 3 of the 11 that didn't. It was off by 78 K (16%; +58 K) in 18 lowest reported temperatures of growth, against 47 K for guessing, and by 267 K (50%; +255 K) in 8 of decomposition, or 126 K (24%; +37 K) with graphite, against 86 K. Temperatures outside 50 to 650 °C count as those ends, and without graphite 9 of the 15 precursors didn't decompose below 650 °C. Most of the processes that grew the metal burn the ligands of Ru, Rh or Ir, and none confirms the model's growth from a chloride, or of a silicide or an aluminide. The model also missed our pass mark on published processes for Co, Cu, Ni, Pt, W and four nitrides, with no silicide or aluminide among them. They were listed beforehand, but the model was then changed after runs on closely related cycles, and a few weren't calculated. In rev-vdW-DF2 it grew the metal in 13 of 15 that did (7 if every adsorbate crowds every other, and 4 in RPBE), though two of those were only a Cu precursor's own decomposition. The count stayed at 13 until more of nitrogen's steps were added, which made it 14, but that came after these results had been seen, so the gain is no test. It grew the metal in just 2 of 12 more that had been set aside as poorer tests. It grew a conducting nitride in 2 of 10 that did, and only from 450 °C. Of 28 that gave an oxide, another nitride or nothing, it wrongly grew the conductor in 11 (4 with that crowding), and nothing in 14. With O₂ or O₃ as the only co-reactant, all 12 processes of Co, Cu, Ni and W really gave oxides, but it gave the metal in 7. It was off by a mean 122 K (23% of the absolute temperature; +89 K with its sign) in 11 lowest reported temperatures of growth, most of all on the nitrides, against 79 K for guessing their median. In 11 temperatures of decomposition, many only bounds and none on Cu or Ni, it was off by 264 K (51%; +264 K), or 135 K (26%; +84 K) with graphite, against 66 K. Those figures count as 650 °C the 2 that didn't grow below that, and the 7 that didn't decompose (1 with graphite)."], "members": [{"member": "Co(CH2CHCH2)(CO)3", "note": "The precursor's carbon has no sink in the model's main runs, so any that stays shuts the face, and limits the growth by assumption. A lack of deposition by the precursor alone, or a window's upper end, is therefore no sign that it's stable. In the other limit, if its carbon can also become graphite with no barrier, which may be too easy, the precursor alone first goes on depositing at 475 °C in rev-vdW-DF2.", "rev-vdW-DF2": 0.0, "r²SCAN+rVV10": 0.0, "optB88-vdW": 0.0, "RPBE": 0.0}, {"member": "Co(CO)3(NO)", "note": "The precursor's carbon has no sink in the model's main runs, so any that stays shuts the face, and limits the growth by assumption. A lack of deposition by the precursor alone, or a window's upper end, is therefore no sign that it's stable. In the other limit, if its carbon can also become graphite with no barrier, which may be too easy, the precursor alone still stops up to 650 °C in rev-vdW-DF2. Other residues, or fragments that don't reach bare C, can still shut the face, so that is no sign of stability either. Near or below the simulated amounts of N* and O*, DFT's layers rebuild the face or react, so their saturation is unsure, and a real face may go on reacting.", "rev-vdW-DF2": 0.0, "r²SCAN+rVV10": 0.0, "optB88-vdW": 0.0, "RPBE": 0.0}, {"member": "Co(EtCp)2", "note": "Any metal from the precursor by itself grows at this compound face's rates, though it would soon cover the face, so such growth may be false. The precursor's carbon has no sink in the model's main runs, so any that stays shuts the face, and limits the growth by assumption. A lack of deposition by the precursor alone, or a window's upper end, is therefore no sign that it's stable. In the other limit, if its carbon can also become graphite with no barrier, which may be too easy, the precursor alone first goes on depositing at 400 °C in rev-vdW-DF2.", "rev-vdW-DF2": 0.0, "r²SCAN+rVV10": 0.0, "optB88-vdW": 0.0, "RPBE": 0.0}, {"member": "Co(Me-amd)2", "note": "With shared crowding, 75 K. The precursor's own deposition leaves 50 K of rev-vdW-DF2's window if its carbon can also become graphite with no barrier. At 350 °C rev-vdW-DF2 favours solid C after Co(Me-amd)2, by 1.11 eV an atom; and SiC after SiH4, by 1.06 eV an atom. The model keeps such atoms on top, for another dose to remove, so a real film may be less pure, or that solid. The precursor's carbon has no sink in the model's main runs, so any that stays shuts the face, and limits the growth by assumption. A lack of deposition by the precursor alone, or a window's upper end, is therefore no sign that it's stable. In the other limit, if its carbon can also become graphite with no barrier, which may be too easy, the precursor alone first goes on depositing at 350 °C in rev-vdW-DF2. Each functional takes free Co(Me-amd)2 at its own lowest spin, with 1 unpaired electron in rev-vdW-DF2, but 3 in r²SCAN+rVV10. On the face they all began from rev-vdW-DF2's spin, so one that favours another may bind it too weakly, by up to several tenths of an eV.", "rev-vdW-DF2": 125.0, "optB88-vdW": 150.0, "RPBE": 0.0}, {"member": "Co(acac)2", "note": "The precursor's carbon has no sink in the model's main runs, so any that stays shuts the face, and limits the growth by assumption. A lack of deposition by the precursor alone, or a window's upper end, is therefore no sign that it's stable. In the other limit, if its carbon can also become graphite with no barrier, which may be too easy, the precursor alone still stops up to 650 °C in rev-vdW-DF2. Other residues, or fragments that don't reach bare C, can still shut the face, so that is no sign of stability either. Each functional takes free Co(acac)2 at its own lowest spin, with 1 unpaired electron in rev-vdW-DF2, but 3 in r²SCAN+rVV10. On the face they all began from rev-vdW-DF2's spin, so one that favours another may bind it too weakly, by up to several tenths of an eV. Near or below the simulated amounts of O*, DFT's layers rebuild the face or react, so their saturation is unsure, and a real face may go on reacting.", "rev-vdW-DF2": 0.0, "r²SCAN+rVV10": 0.0, "optB88-vdW": 0.0, "RPBE": 0.0}, {"member": "Co(acac)3", "note": "The precursor's carbon has no sink in the model's main runs, so any that stays shuts the face, and limits the growth by assumption. A lack of deposition by the precursor alone, or a window's upper end, is therefore no sign that it's stable. In the other limit, if its carbon can also become graphite with no barrier, which may be too easy, the precursor alone still stops up to 650 °C in rev-vdW-DF2. Other residues, or fragments that don't reach bare C, can still shut the face, so that is no sign of stability either. Near or below the simulated amounts of O*, DFT's layers rebuild the face or react, so their saturation is unsure, and a real face may go on reacting.", "rev-vdW-DF2": 0.0, "r²SCAN+rVV10": 0.0, "optB88-vdW": 0.0, "RPBE": 0.0}, {"member": "Co(iPr-amd)2", "note": "With shared crowding, 0 K. The precursor's own deposition leaves 0 K of rev-vdW-DF2's window if its carbon can also become graphite with no barrier. At 400 °C rev-vdW-DF2 favours solid C after Co(iPr-amd)2, by 0.86 eV an atom; and Si3N4 after SiH4, by 1.01 eV an atom. The model keeps such atoms on top, for another dose to remove, so a real film may be less pure, or that solid. As the precursor lands, a ligand already lets go of much of its hold on the metal, so its binding includes that, and its first barriers aren't those of the whole molecule. Whether a search finds such a form is partly chance, and can make similar precursors' binding differ by over 2 eV. The precursor's carbon has no sink in the model's main runs, so any that stays shuts the face, and limits the growth by assumption. A lack of deposition by the precursor alone, or a window's upper end, is therefore no sign that it's stable. In the other limit, if its carbon can also become graphite with no barrier, which may be too easy, the precursor alone first goes on depositing at 375 °C in rev-vdW-DF2. Each functional takes free Co(iPr-amd)2 at its own lowest spin, with 1 unpaired electron in rev-vdW-DF2, but 3 in r²SCAN+rVV10 and 3 in RPBE. On the face they all began from rev-vdW-DF2's spin, so one that favours another may bind it too weakly, by up to several tenths of an eV. At 475 °C in r²SCAN+rVV10 the cycles don't settle, but swing, and their mean is given. Such swings need the model's uniform layer, and may not be real.", "r²SCAN+rVV10": 0.0, "RPBE": 0.0}, {"member": "Co(iPr-dad)2", "note": "The precursor's carbon has no sink in the model's main runs, so any that stays shuts the face, and limits the growth by assumption. A lack of deposition by the precursor alone, or a window's upper end, is therefore no sign that it's stable. In the other limit, if its carbon can also become graphite with no barrier, which may be too easy, the precursor alone first goes on depositing at 500 °C in rev-vdW-DF2.", "rev-vdW-DF2": 0.0, "r²SCAN+rVV10": 0.0, "optB88-vdW": 0.0, "RPBE": 0.0}, {"member": "Co(tmeda)Cl2", "note": "Any metal from the precursor by itself grows at this compound face's rates, though it would soon cover the face, so such growth may be false. The precursor's carbon has no sink in the model's main runs, so any that stays shuts the face, and limits the growth by assumption. A lack of deposition by the precursor alone, or a window's upper end, is therefore no sign that it's stable. In the other limit, if its carbon can also become graphite with no barrier, which may be too easy, the precursor alone first goes on depositing at 400 °C in rev-vdW-DF2. Growth counts as self-limited at 625 to 650 °C in optB88-vdW, though it's unlimited at a lower temperature. Only thresholds tell the two apart, so it may still rise in step with the dose. In rev-vdW-DF2 at 225 to 400 °C a dose converts or removes nearly all of the main solid in the one layer within reach, so with a deeper reach it might go on. Near or below the simulated amounts of SiCl*, DFT's layers rebuild the face or react, so their saturation is unsure, and a real face may go on reacting.", "RPBE": 0.0}, {"member": "Co2(CO)8", "note": "With shared crowding, 150 K. Any metal from the precursor by itself grows at this compound face's rates, though it would soon cover the face, so such growth may be false. The precursor's carbon has no sink in the model's main runs, so any that stays shuts the face, and limits the growth by assumption. A lack of deposition by the precursor alone, or a window's upper end, is therefore no sign that it's stable. In the other limit, if its carbon can also become graphite with no barrier, which may be too easy, the precursor alone first goes on depositing at 225 °C in rev-vdW-DF2. Only thresholds tell the two apart, so it may still rise in step with the dose.", "rev-vdW-DF2": 0.0, "r²SCAN+rVV10": 0.0, "optB88-vdW": 0.0, "RPBE": 300.0}, {"member": "CoCl2", "note": "With shared crowding, 175 K. At 125 °C rev-vdW-DF2 favours solid CoCl2 after CoCl2, by 0.15 eV an atom. The model keeps such atoms on top, for another dose to remove, so a real film may be less pure, or that solid. For this halide the functionals may err downhill. rev-vdW-DF2's enthalpy of 1/2 [CoCl2]2(g) → Co(s) + Cl2(g) at 25 °C is 0.99 eV, 40% under ωB97M-V's 1.66 (which uses the metal's measured sublimation), and optB88-vdW's is near it. So their growth, above all by the precursor alone, may be false or begin too cold. Any metal from the precursor by itself grows at this compound face's rates, though it would soon cover the face, so such growth may be false. In rev-vdW-DF2 CoCl2's dose is over 10,000 times its vapour pressure at 50 to 225 °C, so it would probably just condense there. The model doesn't let it, so any growth there may be false. In rev-vdW-DF2 at 50 to 400 °C a dose converts or removes nearly all of the main solid in the one layer within reach, so with a deeper reach it might go on.", "rev-vdW-DF2": 150.0, "RPBE": 375.0}, {"member": "CoCp(CO)2", "note": "As the precursor lands, a ligand already lets go of much of its hold on the metal, so its binding includes that, and its first barriers aren't those of the whole molecule. Whether a search finds such a form is partly chance, and can make similar precursors' binding differ by over 2 eV. The precursor's carbon has no sink in the model's main runs, so any that stays shuts the face, and limits the growth by assumption. A lack of deposition by the precursor alone, or a window's upper end, is therefore no sign that it's stable. In the other limit, if its carbon can also become graphite with no barrier, which may be too easy, the precursor alone first goes on depositing at 450 °C in rev-vdW-DF2. At 325 °C in rev-vdW-DF2; 300 to 350 °C in optB88-vdW the cycles don't settle, but swing, and their mean is given. Such swings need the model's uniform layer, and may not be real.", "rev-vdW-DF2": 0.0, "r²SCAN+rVV10": 0.0, "optB88-vdW": 0.0}, {"member": "CoH(PF3)4", "note": "Any metal from the precursor by itself grows at this compound face's rates, though it would soon cover the face, so such growth may be false. ", "rev-vdW-DF2": 0.0, "r²SCAN+rVV10": 0.0, "optB88-vdW": 0.0, "RPBE": 0.0}]}]}